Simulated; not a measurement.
{"property": "local vibrational modes of a defect", "host": "zircon, ZrSiO₄", "formula": "ZrSiO4", "defect": "P on a site of Si paired with an interstitial H", "symbol": "P_Si–H_i", "charge": "0", "space_group_of_the_host": "I4_1/amd", "series": ["Local modes of an interstitial H paired with another defect, in zircon, ZrSiO₄", "Local modes of P_Si–H_i in zircon, ZrSiO₄, by charge", "Local modes of P_Si–H_i(0) across hosts"], "method": "Every value is calculated by DFT, and not measured, in the plane-wave PAW program VASP 6.6.1, and is in the meta-GGA r²SCAN unless it's under another method's name. The cell has 96 sites, on the lattice of r²SCAN in our DFT code, with one mean-value k-point, a cutoff of 500 eV and the PAW files H_GW, O_GW_new, P_GW, Si and Zr_sv_GW. Each run began with a rough one in PBEsol. The form and spin that it starts from were the lowest at this charge in HSE06, in a search of many sites, shapes and spins in our DFT code, on an earlier build, in which this charge is stable for some Fermi levels. That leaves out states whose carrier spreads into the host's bands. Such a search misses a lower form in about 4% of cases. r²SCAN relaxed that start, and moved each light atom (H#2 and P#1) by ±0.02 Å along three axes. The other force constants began as the perfect supercell's in r²SCAN, with guessed springs for new bonds. Those that a local mode needs were then calculated, by further moves along it, until at least 95% of it lay along calculated moves. That analysis is by our own code. To compare methods, the screened hybrid HSE06 and the GGAs PBEsol and RPBE were each set to relax the defect in that cell, and to move it there along the highest of those modes, up to three (only the highest of a degenerate set), allowing for a small change in their shape. All keep that one lattice. Each method's own would change its values. A stretch's anharmonic levels solve Schrödinger's equation on r²SCAN's curve along that mode alone. That leaves out its coupling to bends, rotation and the neighbours' own motion, which matters most for H between two atoms or in a strong hydrogen bond. There is no dispersion term, spin–orbit coupling, temperature or zero-point expansion of the lattice.", "lab_check": "For modes of H, r²SCAN passed a check against 43 measured lines, mostly stretches, in Si, Ge, III–V and II–VI compounds and oxides. Taking the anharmonic fundamental where one is given, it was 3.3% off on average and 12% at worst, and its changes between defects in one host were 15% off, with the right sign in all 61 that were over 3%. Ten of those stretches have only a harmonic value, which was 5% too high on average. With the same anharmonic shifts, HSE06 was about 4% off (mostly too high), PBEsol 6% (mostly too low) and RPBE 3%. For modes of heavier atoms, r²SCAN passed a check against 45 measured lines in semiconductors, with none in an oxide. It found no mode for one. Its harmonic values of the rest were 2.0% off on average and 9% at worst, and its changes between defects in one host were 8% off, with the right sign in 269 of the 270 that were over 3%. HSE06 was about 2% off, and PBEsol and RPBE 3 to 4% too low. Over both H and heavier atoms, 45 isotope shifts were 4.6% off. Most of the measured lines were read in abstracts, reviews and tables, and no mode in a gap of the host's bands was among them.", "known_error": "In 95 defects in oxides, nitrides and other crystals with wide gaps, a cell of about twice this size changed local modes by 0.5% on average and 2.6% at most, but for one that relaxed otherwise. A 2×2×2 k-mesh changed those of about 120 defects by 0.2% on average and 3% at most. Harder PAW files at 950 eV changed 115 defects' modes by 0.5% on average and 7% at most. Moving every atom changed three defects' by at most 0.2%. A mode near a band's edge can count as local in one cell and not in another, and one can be missed if it's weakly localised, above all in a gap, or if it lies mostly on a displaced neighbour. Under 1,000 cm⁻¹ HSE06's values, which come from its forces, are now and then rough. ", "definitions": "A local mode here lies outside the perfect crystal's phonon bands (over 1% above their top, or in a gap and 2.5% clear of them), and has at least 30% of its kinetic energy on the light atoms and their neighbours. The defect's other atoms may have modes of their own, which are given apart, and only where they were calculated and lie over 2% above the bands. The point group is that of the atoms within about 3 Å of the defect, to 0.05 Å. Modes that it makes degenerate are given as one, at their mean, since the cell's shape and its k-points can split them, and can lower the point group too. Wavenumbers are harmonic unless they're called anharmonic, and are for each element's commonest isotope. Whether a mode shows in infrared absorption or Raman scattering isn't calculated. A light atom's force constants and own wavenumbers are with every other atom held, along its three principal axes, and aren't lines of a spectrum. Its quartiles are those of the wavenumbers among which its kinetic energy along that axis is shared once all atoms move. Inside the host's bands these are rough, since they rest mostly on the perfect crystal's force constants, and are no sharp lines. A small v is a vacancy.", "structure_in_r²SCAN": {"shape": "One P lies on a 4-fold site of Si, with 1 H at 1.39 Å and 4 O at 1.61 to 1.67 Å. One H lies between the sites, with 1 P at 1.39 Å, 6 O at 1.98 to 2.28 Å and 1 Si at 1.99 Å. Those two atoms are 1.39 Å apart.", "point_group": "Cs", "atoms_Å": {"P#1": "0.000 0.000 0.000", "H#2": "-1.230 0.005 -0.644", "O#3": "0.429 1.230 -0.945", "O#4": "0.424 -1.231 -0.944", "O#5": "-0.959 -0.004 1.316", "O#6": "1.289 -0.001 1.055"}, "largest_force_left_eV/Å": 0.01}, "electrons_in_r²SCAN": {"net_spin_μB": 0, "least_gap_within_one_spin_at_the_k_point_eV": 4.12, "energies_of_other_net_spins_above_it_unrelaxed_eV": {"2 μB": 4.52}}, "top_of_the_host's_phonon_bands_in_r²SCAN": "1104 cm⁻¹, from the force constants of a perfect cell of 180 sites. Those lack the long-range field of the longest longitudinal optical waves, which may lie higher, or in a gap. Without that field a gap among the optical bands can also close, and a mode in it then isn't listed.", "local_modes": [{"r²SCAN_wavenumber_cm⁻¹": 2597, "degeneracy": 1, "lies": "135% above the host's phonon bands", "motion": "It mainly stretches P#1–H#2.", "shares_of_its_kinetic_energy": {"H#2": 0.98}, "moves_for_a_longest_of_1": {"H#2": "-0.87 0.00 -0.49"}, "changes_of_bonds_with_those_moves": {"P#1–H#2": 1.02}, "direction_of_H#2's_move": "61° from the c axis", "isotopes_in_r²SCAN": [{"change": "D in place of H at H#2", "wavenumber_cm⁻¹": 1859, "shift_cm⁻¹": -738.0, "ratio_of_H's_to_D's": 1.397}], "anharmonic_in_r²SCAN": {"fundamental_cm⁻¹": "not given, as the stretch pulls on the neighbours too hard for one coordinate to describe it, which makes its harmonic value rough too", "change_in_P#1–H#2_in_Å_and_energy_in_eV": ["-0.292 1.671", "-0.146 0.326", "0.000 0.000", "0.146 0.215", "0.292 0.733", "0.439 1.470"]}, "by_method_cm⁻¹": {"r²SCAN": 2597, "HSE06": 2629, "PBEsol": 2481, "RPBE": 2535}, "methods'_range_as_%_of_their_mean": 5.8}, {"r²SCAN_wavenumber_cm⁻¹": 1517, "degeneracy": 1, "lies": "37% above the host's phonon bands", "motion": "H#2 moves across its bond to P#1: a bend, or wag.", "shares_of_its_kinetic_energy": {"H#2": 0.94, "O#5": 0.03}, "moves_for_a_longest_of_1": {"H#2": "-0.49 0.00 0.87"}, "direction_of_H#2's_move": "29° from the c axis", "isotopes_in_r²SCAN": [{"change": "D in place of H at H#2", "no_value": "It then mixes with other modes, or no longer counts as local."}, {"change": "¹⁸O in place of ¹⁶O at O#5", "wavenumber_cm⁻¹": 1514, "shift_cm⁻¹": -2.7}], "by_method_cm⁻¹": {"r²SCAN": 1517, "HSE06": 1510, "PBEsol": 1415, "RPBE": 1457}, "methods'_range_as_%_of_their_mean": 6.9}, {"r²SCAN_wavenumber_cm⁻¹": 1130, "degeneracy": 1, "lies": "2% above the host's phonon bands, but so near them that the longest longitudinal optical waves, which the cell lacks, may reach it", "motion": "H#2 moves across its bond to P#1: a bend, or wag.", "shares_of_its_kinetic_energy": {"H#2": 0.83, "O#3": 0.08, "O#4": 0.08}, "moves_for_a_longest_of_1": {"H#2": "0.00 1.00 0.00", "O#3": "-0.05 -0.05 0.03", "O#4": "0.05 -0.05 -0.03"}, "direction_of_H#2's_move": "90° from the c axis", "isotopes_in_r²SCAN": [{"change": "D in place of H at H#2", "no_value": "It then mixes with other modes, or no longer counts as local."}], "by_method_cm⁻¹": {"r²SCAN": 1130, "HSE06": 1131, "PBEsol": 1050, "RPBE": 1078}, "methods'_range_as_%_of_their_mean": 7.3}, {"r²SCAN_wavenumber_cm⁻¹": 821, "degeneracy": 1, "lies": "in the gap between the host's phonon bands, from 676 to 869 cm⁻¹", "shares_of_its_kinetic_energy": {"P#1": 0.35, "O#3": 0.18, "O#4": 0.17, "H#2": 0.04}, "moves_for_a_longest_of_1": {"P#1": "0.00 -0.51 0.00", "H#2": "0.00 1.00 0.00", "O#3": "0.10 0.45 -0.21", "O#4": "-0.09 0.44 0.21", "O#5": "0.00 0.11 0.00"}, "changes_of_bonds_with_those_moves": {"P#1–O#4": -0.88, "P#1–O#3": 0.89}, "direction_of_P#1's_move": "90° from the c axis", "isotopes_in_r²SCAN": [{"change": "D in place of H at H#2", "wavenumber_cm⁻¹": 775, "shift_cm⁻¹": -46.5, "ratio_of_H's_to_D's": 1.06}]}, {"r²SCAN_wavenumber_cm⁻¹": 740, "degeneracy": 1, "lies": "in the gap between the host's phonon bands, from 676 to 869 cm⁻¹", "shares_of_its_kinetic_energy": {"O#5": 0.4, "O#6": 0.26, "P#1": 0.15, "O#3": 0.04, "O#4": 0.04}, "moves_for_a_longest_of_1": {"P#1": "0.01 0.00 -0.43", "H#2": "-0.23 0.00 0.28", "O#3": "0.09 0.27 0.09", "O#4": "0.09 -0.27 0.09", "O#5": "0.71 0.00 0.71", "O#6": "-0.81 0.00 0.01"}, "changes_of_bonds_with_those_moves": {"P#1–H#2": -0.11, "P#1–O#5": 0.51, "P#1–O#6": -0.36}}], "light_atoms_in_r²SCAN": [{"atom": "H#2", "neighbours_Å": {"P#1": 1.388}, "principal_axes": [{"axis": "-0.87 0.00 -0.49", "force_constant_eV/Å²": 24.4, "own_wavenumber_cm⁻¹": 2568, "quartiles_cm⁻¹": [2600, 2600, 2600]}, {"axis": "0.49 0.00 -0.87", "force_constant_eV/Å²": 8.1, "own_wavenumber_cm⁻¹": 1478, "quartiles_cm⁻¹": [1520, 1520, 1520]}, {"axis": "0.00 1.00 0.01", "force_constant_eV/Å²": 4.1, "own_wavenumber_cm⁻¹": 1051, "quartiles_cm⁻¹": [1130, 1130, 1130]}], "harmonic_zero_point_energy_saved_by_D_meV": 90}, {"atom": "P#1", "neighbours_Å": {"H#2": 1.388, "O#4": 1.609, "O#3": 1.609, "O#5": 1.628, "O#6": 1.666}, "principal_axes": [{"axis": "0.05 0.00 -1.00", "force_constant_eV/Å²": 53.0, "own_wavenumber_cm⁻¹": 682, "quartiles_cm⁻¹": [440, 650, 850]}, {"axis": "-1.00 0.00 -0.05", "force_constant_eV/Å²": 46.7, "own_wavenumber_cm⁻¹": 640, "quartiles_cm⁻¹": [290, 610, 670]}, {"axis": "0.00 -1.00 0.00", "force_constant_eV/Å²": 42.0, "own_wavenumber_cm⁻¹": 607, "quartiles_cm⁻¹": [260, 520, 820]}]}], "bonds_by_method_Å": {"P#1–H#2": {"r²SCAN": 1.388, "HSE06": 1.389, "PBEsol": 1.413, "RPBE": 1.4}}, "host_crystal": {"primitive_cell_Å": ["3.3114 3.3114 2.9940", "-3.3114 -3.3114 2.9940", "3.3114 -3.3114 -2.9940"], "supercell_matrices": {"96 sites": [[2, 0, 0], [0, 2, 0], [0, 0, 2]]}}, "run_times": ["r²SCAN relaxation, force constants and local modes, in VASP, in the small cell (97 atoms): 7,631 s on 16 vCPUs (Intel Xeon).", "HSE06 relaxation and displacements, in VASP, in the small cell (97 atoms): 4,541 s on 32 vCPUs (Intel Xeon).", "PBEsol relaxation and displacements, in VASP, in the small cell (97 atoms): 962 s on 16 vCPUs (Intel Xeon).", "RPBE relaxation and displacements, in VASP, in the small cell (97 atoms): 987 s on 16 vCPUs (AMD EPYC).", "r²SCAN single point at another spin, in VASP, in the small cell (97 atoms): 695 s on 16 vCPUs (AMD EPYC)."]}